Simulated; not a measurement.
{"material": "Fm-3m ZrB₁₂(111) on R-3m Al₄C₃(0001)", "family": "metals on semiconductors and insulators", "design": {"substrate": "Al4C3", "film": "ZrB12", "fit": 1}, "method": "One abrupt interface between two stoichiometric slabs in vacuum, at 0 K, with the film strained to the substrate. Indices are on the axes of each space group's standard setting. Each crystal was relaxed beforehand in r²SCAN+rVV10 in VASP. The learned potential PET-MAD ranked its faces and endings, and with D3 chose the arrangement, and but for magnetic metals and some other magnets set the film's thinning and inner displacements and each slab's far face, which DFT holds as they are. r²SCAN+rVV10 in our DFT code (PAW, 480 eV, dipole correction) relaxed up to 6 Å on each side of the interface, and the same atoms of each slab alone, for up to three pairs of endings. The values are those of the pair with the highest work of separation less the cost of its two cuts, which is the potential's less what the bare slabs gain in DFT. Band edges are those of the unstrained bulk crystals in HSE06, plus any spin–orbit shift from r²SCAN in VASP, lined up by the atoms' potentials in each slab's middle, and followed to the interface along any field there.", "check_against_measurements": {"summary": "The barriers were compared with published measurements on 249 pairs, whatever face was measured and with a pair's two barriers related by its measured gap, and were 0.45 eV off for electrons and 0.53 for holes (root mean square), with the largest misses on wide gaps. Their differences between two substrates under one metal beat predicting none, though for electrons only narrowly without the gaps of over 5 eV, but those between two metals on one substrate didn't: they were 0.44 eV off against 0.38, though 70% of those measured at 0.2 eV or more had the right sign. The works were compared with those of 62 pairs, mostly from liquid drops on ceramics or glass and then raised by 28% (the median by which the solid metals' calculated surface energies exceed their liquids' measured surface tensions), and were 0.76 J/m² too high on average, most of all on nitrides, SiC and diamond, and their differences were worse than predicting none (1.04 against 0.54 J/m²). The dipole is unchecked. Where two metals' barriers were calculated to differ by 0.65 eV or more, the measured difference was typically a third of that, so a ranking of metals is the calculation's, and may not hold in real contacts. The 25 electron barriers that were calculated at 0.6 eV or less, with 1.5 eV or more for holes, were 0.5 eV too low on average. About a fifth of the library was added after this comparison: most of its magnets, ordered alloys and semimetals, every crystal of over 24 atoms, and those with Pr, Nd or a noble gas. Eleven electron barriers with those metals, seven of them Cr's, were then 0.77 eV off, or 0.43 without Cr on BN, which was 2.2 eV too low. Three more were stopped unfinished.", "properties": {"electron barrier": {"bar": "missed, with an error in a change of substrate of 0.63 eV, against a bar of 0.40 and 1.31 for predicting no change", "least_change_taken_as_resolved": "0.65 eV"}, "hole barrier": {"bar": "missed, with an error in a change of substrate of 0.80 eV, against a bar of 0.40 and 1.71 for predicting no change", "least_change_taken_as_resolved": "0.8 eV"}}, "failed": {"a barrier's change between two metals on one substrate": "an error of 0.44 eV, against a bar of 0.40 and 0.38 for predicting no change", "work of separation": "an error in a change of 1.04 J/m², against a bar of 0.45 and 0.54 for predicting no change"}}, "known_limit": "Against measurements of liquid metals on crystals with a gap, this method's works of separation did worse than predicting no change. They are those of ideal, clean faces, and can be many times the measured ones, above all on diamond, SiC and nitrides. Our DFT code often warns that a k-mesh, which is shifted off Γ, lacks the crystal's symmetry. For 107 bulk crystals with that warning, the HSE06 gaps were within 0.1 eV of VASP's. Its effect on the slabs is untested.", "warnings": ["Nothing tests how far the two crystals would react in time, or whether this interface could be grown. Other faces, endings or oxygen contents can give very different values."], "caution": "Some of these results are doubtful; see the notes after them.", "substrate": {"formula": "Al4C3", "space_group": "R-3m", "lattice_lengths_A": [3.33, 3.33, 24.898], "face": "(0001)", "cells_in_the_ending": 1, "outer_planes_before_relaxing": "Al, C at 0.3 Å, Al at 2.2 Å", "on_the_relaxed_bare_face": "each element's outermost atom lies at a depth of 0.0 Å for Al and 0.2 Å for C", "hse06_gap_eV": 2.14, "r2scan_rvv10_gap_without_spin_orbit_coupling_eV": 1.67, "spin_orbit_coupling_included": false, "bare_ionisation_energy_eV": 4.65, "bare_electron_affinity_eV": 2.51}, "film": {"formula": "ZrB12", "space_group": "Fm-3m", "lattice_lengths_A": [7.388, 7.388, 7.388], "face": "(111)", "cells_in_the_ending": 1, "outer_planes_before_relaxing": "B₆, B₃ at 1.4 Å, Zr at 2.1 Å, B₃ at 2.8 Å", "on_the_relaxed_bare_face": "each element's outermost atom lies at a depth of 0.0 Å for B and 2.8 Å for Zr", "note": "The lattice lengths are the unstrained crystal's, and the bare levels the strained film's.", "bare_work_function_eV": 5.33}, "fit": "3 cells of ZrB₁₂(111) on 7 of Al₄C₃(0001), with [1-21] along [41-50], in 67.2 Å² and 264 atoms; the film is strained by −2.6% and −2.6% in the plane and +0.4% along its normal", "values": {"electron_barrier_eV": 0.97, "hole_barrier_eV": 1.17, "work_of_separation_J_per_m2": 1.22, "shortest_distance_across_A": 1.75, "interface_dipole_eV": 1.85}, "standard_errors": {}, "definitions": {"electron_barrier_eV": "The substrate's conduction edge less the Fermi level.", "hole_barrier_eV": "The Fermi level less the substrate's valence edge.", "work_of_separation_J_per_m2": "The energy to part the interface into two relaxed slabs, with the film still strained.", "shortest_distance_across_A": "The shortest distance between an atom of the substrate and one of the film.", "interface_dipole_eV": "How far joining raises the film's levels against the substrate's, from where a common vacuum level puts them."}, "search": ["the learned potential PET-MAD, with D3's dispersion, relaxed 32 placings of 2 pairs of endings, and has a work of separation of 1.52 J/m² for this one", "Al₄C₃ ends, before relaxing and in one cell of its face, in Al, C at 0.3 Å, Al at 2.2 Å", "ZrB₁₂ ends, before relaxing and in one cell of its face, in B₆, B₃ at 1.4 Å, Zr at 2.1 Å, B₃ at 2.8 Å"], "other_endings": ["in the same DFT with ZrB₁₂ ending in B₃, Zr at 0.7 Å, B₃ at 1.4 Å, B₆ at 2.8 Å, which ranks 0.21 J/m² behind: electron barrier 0.50 eV, hole barrier 1.65 eV, dipole +2.42 eV and work of separation 1.08 J/m², with a bare work function of 5.42 eV for ZrB₁₂ and B–C nearest across (its joined cell's furthest atom, of B, moved 0.53 Å)"], "bonding": "shortest distance across 1.75 Å (B–C, the film's atom first); contacts within 1.17 times their covalent radii and 0.7 Å of both atoms' shortest: B–C 7.4 per nm² at 1.75–1.87 Å, B–Al 28.3 per nm² at 2.15–2.38 Å", "structure": {"cell_A": [[-1.665, 8.653, 0.0], [-6.661, -5.768, 0.0], [0.0, 0.0, 50.4]], "symbols": "Al C Al C Al C Al Al C Al C Al C Al Al C Al C Al C Al Al C Al C Al C Al Al C Al C Al C Al Al C Al C Al C Al Al C Al C Al C Al Al C Al C Al C Al Al C Al C Al C Al Al C Al C Al C Al Al C Al C Al C Al Al C Al C Al C Al Al C Al C Al C Al Al C Al C Al C Al Al C Al C Al C Al Al C Al C Al C Al Al C Al C Al C Al Al C Al C Al C Al Al C Al C Al C Al Al C Al C Al C Al Al C Al C Al C Al B B B Zr B B B B B B B B B B B B Zr B B B B B B B B B B B B Zr B B B B B B B B B B B B Zr B B B B B B B B B B B B Zr B B B B B B B B B B B B Zr B B B B B B B B B B B B Zr B B B B B B B B B B B B Zr B B B B B B B B B B B B Zr B B B B B B B B B", "substrate_atoms": 147, "positions_from_the_learned_potential_A": [[-5.0, -0.97, 7.07], [-5.0, -2.89, 7.31], [-4.99, -2.89, 9.25], [-5.0, -0.96, 10.26], [-3.33, -1.93, 11.24], [-3.33, -1.92, 13.15], [-5.0, -0.96, 13.49], [-3.33, -1.92, 15.3], [-5.0, -0.96, 15.64], [-5.0, -0.96, 17.55], [-3.33, -1.92, 18.54], [-3.33, -0.0, 19.54], [-3.33, -0.0, 21.45], [-3.33, -1.92, 21.78], [-3.33, 5.77, 23.6], [-3.33, -1.92, 23.94], [-3.29, -1.95, 25.85], [-5.01, -2.91, 26.82], [-5.01, -0.93, 27.64], [-5.03, -0.88, 29.46], [-6.49, 0.17, 30.1], [-6.66, 1.92, 7.07], [-6.66, -0.01, 7.31], [-6.66, -0.0, 9.25], [-6.66, 1.92, 10.26], [-4.99, 0.96, 11.24], [-5.0, 0.96, 13.15], [-6.66, 1.92, 13.49], [-5.0, 0.96, 15.3], [-6.66, 1.92, 15.64], [-6.66, 1.92, 17.55], [-5.0, 0.96, 18.54], [-5.0, 2.88, 19.54], [-5.0, 2.88, 21.45], [-5.0, 0.96, 21.78], [-3.33, 0.0, 23.6], [-5.0, 0.96, 23.94], [-4.94, 1.02, 25.83], [-6.71, -0.01, 26.77], [-6.66, 1.93, 27.7], [-6.66, 1.97, 29.54], [-8.24, 2.78, 30.19], [-3.33, 1.92, 7.07], [-3.33, -0.01, 7.31], [-3.33, -0.0, 9.25], [-3.33, 1.92, 10.26], [-1.66, 0.96, 11.24], [-1.67, 0.96, 13.15], [-3.33, 1.92, 13.49], [-1.67, 0.96, 15.3], [-3.33, 1.92, 15.64], [-3.33, 1.92, 17.55], [-1.67, 0.96, 18.54], [-1.67, 2.88, 19.54], [-1.67, 2.88, 21.45], [-1.67, 0.96, 21.78], [-0.0, 0.0, 23.6], [-1.67, 0.96, 23.94], [-1.67, 0.96, 25.85], [-3.29, 0.04, 26.84], [-3.32, 1.92, 27.94], [-3.26, 1.9, 29.99], [-5.17, 2.9, 30.26], [-5.0, 4.8, 7.07], [-5.0, 2.88, 7.31], [-4.99, 2.88, 9.25], [-5.0, 4.8, 10.26], [-3.33, 3.84, 11.24], [-3.33, 3.85, 13.15], [-5.0, 4.81, 13.49], [-3.33, 3.85, 15.3], [-5.0, 4.81, 15.64], [-5.0, 4.81, 17.55], [-3.33, 3.85, 18.54], [-3.33, 5.77, 19.54], [-3.33, 5.77, 21.45], [-3.33, 3.85, 21.78], [-1.67, 2.88, 23.6], [-3.33, 3.85, 23.94], [-3.33, 3.84, 25.88], [-4.95, 2.9, 26.85], [-5.08, 4.79, 27.88], [-5.12, 4.84, 29.82], [-5.07, -2.68, 30.01], [-6.66, -3.85, 7.07], [-1.67, 8.65, 7.31], [-8.32, 2.88, 9.25], [-6.66, -3.85, 10.26], [-6.66, 3.84, 11.24], [-6.66, 3.85, 13.15], [-6.66, -3.85, 13.49], [-6.66, 3.85, 15.3], [-6.66, -3.85, 15.64], [-6.66, -3.85, 17.55], [-6.66, 3.85, 18.54], [-5.0, -2.88, 19.54], [-5.0, -2.88, 21.45], [-6.66, 3.85, 21.78], [-5.0, 2.88, 23.6], [-6.66, 3.85, 23.94], [-6.68, 3.89, 25.83], [-0.03, 0.01, 26.81], [-6.66, -3.89, 27.85], [-6.6, -3.87, 29.78], [-1.56, 2.89, 30.05], [-1.67, 4.8, 7.07], [-1.67, 2.88, 7.31], [-1.66, 2.88, 9.25], [-1.67, 4.8, 10.26], [-6.66, -1.93, 11.24], [-6.66, -1.92, 13.15], [-1.67, 4.81, 13.49], [-6.66, -1.92, 15.3], [-1.67, 4.81, 15.64], [-1.67, 4.81, 17.55], [-6.66, -1.92, 18.54], [-6.66, -0.0, 19.54], [-6.66, -0.0, 21.45], [-6.66, -1.92, 21.78], [-5.0, -2.88, 23.6], [-6.66, -1.92, 23.94], [-6.71, -1.93, 25.84], [-1.67, 2.9, 26.92], [-1.61, 4.82, 27.9], [-1.68, 4.81, 29.96], [-3.42, 5.74, 29.98], [-1.67, -0.97, 7.07], [-3.33, 5.76, 7.31], [-3.33, 5.76, 9.25], [-1.67, -0.96, 10.26], [-1.66, 6.73, 11.24], [-1.67, 6.73, 13.15], [-1.67, -0.96, 13.49], [-1.67, 6.73, 15.3], [-1.67, -0.96, 15.64], [-1.67, -0.96, 17.55], [-1.67, 6.73, 18.54], [-0.0, -0.0, 19.54], [-0.0, -0.0, 21.45], [-1.67, 6.73, 21.78], [-6.66, 0.0, 23.6], [-1.67, 6.73, 23.94], [-1.69, 6.71, 25.84], [-3.33, 5.75, 26.95], [-1.65, -0.95, 27.87], [-1.67, -0.99, 29.81], [-3.44, -0.09, 30.18], [-4.42, 0.46, 43.33], [-3.9, 1.97, 43.32], [-2.85, 0.76, 43.32], [-6.5, 2.03, 42.52], [-5.2, -0.21, 42.03], [-5.76, -1.83, 42.03], [-6.88, -0.54, 42.03], [-2.64, -0.22, 40.57], [-4.25, -0.54, 40.57], [-2.07, 1.41, 40.57], [-3.15, 2.65, 40.57], [-5.38, 0.77, 40.57], [-4.84, 2.32, 40.57], [-6.7, -1.52, 39.12], [-6.13, 0.12, 39.12], [-4.99, -1.19, 39.12], [-3.72, 1.06, 38.43], [-0.74, 3.64, 37.74], [-6.31, 1.04, 37.74], [-4.11, -1.49, 37.74], [-3.19, 2.66, 36.29], [-4.8, 2.34, 36.29], [-4.29, -0.52, 36.29], [-5.37, 0.72, 36.29], [-0.93, 4.61, 36.29], [-7.06, 0.39, 36.29], [-2.26, 2.35, 34.68], [-3.39, -0.86, 34.9], [-5.56, 1.7, 34.9], [-5.86, -0.74, 34.26], [-3.05, 1.79, 33.18], [-3.5, 0.11, 33.59], [-4.68, 1.34, 33.57], [-5.46, 0.78, 32.14], [-7.07, 0.45, 32.16], [-6.54, -2.36, 31.84], [-0.94, 4.68, 31.53], [-4.9, -2.16, 32.15], [-4.36, -0.52, 32.21], [-6.09, -4.35, 43.33], [-5.57, -2.84, 43.32], [-6.18, 4.6, 43.32], [-1.5, 2.99, 42.52], [-0.2, 0.75, 42.03], [-2.43, 7.79, 42.03], [-1.88, 0.42, 42.03], [-5.97, 3.62, 40.57], [-7.58, 3.31, 40.57], [-5.4, 5.25, 40.57], [-4.81, -2.16, 40.57], [-0.38, 1.73, 40.57], [-6.51, -2.49, 40.57], [-1.7, -0.56, 39.12], [-1.14, 1.08, 39.12], [-1.66, 8.43, 39.12], [-5.39, -3.75, 38.43], [-2.4, -1.17, 37.74], [-1.31, 2.0, 37.74], [-7.44, 2.35, 37.74], [-4.86, -2.14, 36.29], [-6.47, -2.46, 36.29], [-7.62, 3.33, 36.29], [-0.37, 1.68, 36.29], [-2.6, -0.2, 36.29], [-2.07, 1.36, 36.29], [-3.83, -2.56, 34.78], [-6.71, 2.98, 34.92], [-0.55, 2.72, 34.7], [-0.89, 0.08, 34.38], [-4.43, -3.33, 33.33], [-6.93, 3.9, 33.61], [-6.29, -3.43, 33.21], [-0.42, 1.71, 31.44], [-2.16, 1.4, 31.58], [-1.58, -1.33, 31.55], [-2.67, -0.12, 32.19], [-1.66, 7.55, 32.26], [-6.08, -5.27, 32.27], [-2.76, 5.26, 43.33], [-2.24, 6.78, 43.32], [-1.19, 5.57, 43.32], [-3.17, -1.82, 42.52], [-3.53, 4.59, 42.03], [-4.09, 2.98, 42.03], [-5.21, 4.27, 42.03], [-0.97, 4.58, 40.57], [-2.58, 4.27, 40.57], [-7.07, 0.44, 40.57], [-1.48, 7.45, 40.57], [-3.71, 5.58, 40.57], [-3.18, 7.13, 40.57], [-5.03, 3.29, 39.12], [-4.47, 4.93, 39.12], [-3.33, 3.62, 39.12], [-2.05, 5.87, 38.43], [-5.74, 2.68, 37.74], [-4.64, 5.84, 37.74], [-2.45, 3.31, 37.74], [-1.53, 7.47, 36.29], [-3.14, 7.15, 36.29], [-2.63, 4.29, 36.29], [-3.7, 5.53, 36.29], [-5.93, 3.65, 36.29], [-5.4, 5.2, 36.29], [-7.25, 1.34, 34.89], [-1.76, 4.03, 34.67], [-3.83, 6.58, 34.8], [-4.36, 3.86, 34.38], [-1.28, 6.52, 33.53], [-2.05, 4.96, 33.12], [-2.95, 6.51, 33.3], [-3.66, 5.56, 32.1], [-5.3, 5.19, 31.6], [-4.78, 2.43, 32.33], [-5.91, 3.7, 32.32], [-3.27, 2.73, 31.49], [-2.62, 4.33, 31.49]], "relaxed_positions_A": [[-5.0, -0.97, 7.07], [-5.0, -2.89, 7.31], [-4.99, -2.89, 9.25], [-5.0, -0.96, 10.26], [-3.33, -1.93, 11.24], [-3.33, -1.92, 13.15], [-5.0, -0.96, 13.49], [-3.33, -1.92, 15.3], [-5.0, -0.96, 15.64], [-5.0, -0.96, 17.55], [-3.33, -1.92, 18.54], [-3.33, 0.0, 19.54], [-3.33, 0.0, 21.45], [-3.33, -1.92, 21.78], [-3.33, 5.77, 23.6], [-3.33, -1.92, 23.94], [-3.3, -1.94, 25.86], [-5.01, -2.91, 26.8], [-5.0, -0.93, 27.68], [-5.0, -0.89, 29.5], [-6.49, 0.13, 30.13], [-6.66, 1.92, 7.07], [-6.66, -0.01, 7.31], [-6.66, -0.0, 9.25], [-6.66, 1.92, 10.26], [-4.99, 0.96, 11.24], [-5.0, 0.96, 13.15], [-6.66, 1.92, 13.49], [-5.0, 0.96, 15.3], [-6.66, 1.92, 15.64], [-6.66, 1.92, 17.55], [-5.0, 0.96, 18.54], [-5.0, 2.88, 19.54], [-5.0, 2.88, 21.45], [-5.0, 0.96, 21.78], [-3.33, 0.0, 23.6], [-5.0, 0.96, 23.94], [-4.95, 1.01, 25.84], [-6.7, -0.01, 26.78], [-6.67, 1.92, 27.74], [-6.66, 1.94, 29.58], [-8.24, 2.78, 30.23], [-3.33, 1.92, 7.07], [-3.33, -0.01, 7.31], [-3.33, -0.0, 9.25], [-3.33, 1.92, 10.26], [-1.66, 0.96, 11.24], [-1.67, 0.96, 13.15], [-3.33, 1.92, 13.49], [-1.67, 0.96, 15.3], [-3.33, 1.92, 15.64], [-3.33, 1.92, 17.55], [-1.67, 0.96, 18.54], [-1.67, 2.88, 19.54], [-1.67, 2.88, 21.45], [-1.67, 0.96, 21.78], [0.0, 0.0, 23.6], [-1.67, 0.96, 23.94], [-1.67, 0.94, 25.86], [-3.29, 0.03, 26.84], [-3.34, 1.94, 27.92], [-3.34, 1.95, 29.87], [-5.14, 2.9, 30.24], [-5.0, 4.8, 7.07], [-5.0, 2.88, 7.31], [-4.99, 2.88, 9.25], [-5.0, 4.8, 10.26], [-3.33, 3.84, 11.24], [-3.33, 3.85, 13.15], [-5.0, 4.81, 13.49], [-3.33, 3.85, 15.3], [-5.0, 4.81, 15.64], [-5.0, 4.81, 17.55], [-3.33, 3.85, 18.54], [-3.33, 5.77, 19.54], [-3.33, 5.77, 21.45], [-3.33, 3.85, 21.78], [-1.67, 2.88, 23.6], [-3.33, 3.85, 23.94], [-3.33, 3.85, 25.88], [-4.98, 2.9, 26.84], [-5.09, 4.8, 27.87], [-5.12, 4.83, 29.79], [-5.07, -2.7, 30.06], [-6.66, -3.85, 7.07], [-1.67, 8.65, 7.31], [-8.32, 2.88, 9.25], [-6.66, -3.85, 10.26], [-6.66, 3.84, 11.24], [-6.66, 3.85, 13.15], [-6.66, -3.85, 13.49], [-6.66, 3.85, 15.3], [-6.66, -3.85, 15.64], [-6.66, -3.85, 17.55], [-6.66, 3.85, 18.54], [-5.0, -2.88, 19.54], [-5.0, -2.88, 21.45], [-6.66, 3.85, 21.78], [-5.0, 2.88, 23.6], [-6.66, 3.85, 23.94], [-6.68, 3.88, 25.84], [-0.03, 0.0, 26.83], [-6.66, -3.89, 27.86], [-6.63, -3.9, 29.78], [-1.61, 2.82, 30.05], [-1.67, 4.8, 7.07], [-1.67, 2.88, 7.31], [-1.66, 2.88, 9.25], [-1.67, 4.8, 10.26], [-6.66, -1.93, 11.24], [-6.66, -1.92, 13.15], [-1.67, 4.81, 13.49], [-6.66, -1.92, 15.3], [-1.67, 4.81, 15.64], [-1.67, 4.81, 17.55], [-6.66, -1.92, 18.54], [-6.66, 0.0, 19.54], [-6.66, 0.0, 21.45], [-6.66, -1.92, 21.78], [-5.0, -2.88, 23.6], [-6.66, -1.92, 23.94], [-6.71, -1.94, 25.85], [-1.66, 2.89, 26.92], [-1.61, 4.8, 27.94], [-1.65, 4.76, 29.96], [-3.43, 5.7, 30.01], [-1.67, -0.97, 7.07], [-3.33, 5.76, 7.31], [-3.33, 5.76, 9.25], [-1.67, -0.96, 10.26], [-1.66, 6.73, 11.24], [-1.67, 6.73, 13.15], [-1.67, -0.96, 13.49], [-1.67, 6.73, 15.3], [-1.67, -0.96, 15.64], [-1.67, -0.96, 17.55], [-1.67, 6.73, 18.54], [0.0, 0.0, 19.54], [0.0, 0.0, 21.45], [-1.67, 6.73, 21.78], [-6.66, 0.0, 23.6], [-1.67, 6.73, 23.94], [-1.68, 6.7, 25.85], [-3.33, 5.75, 26.93], [-1.65, -0.96, 27.92], [-1.67, -1.01, 29.86], [-3.43, -0.04, 30.21], [-4.41, 0.5, 43.42], [-3.89, 2.01, 43.42], [-2.84, 0.8, 43.42], [-6.49, 2.07, 42.61], [-5.18, -0.17, 42.12], [-5.75, -1.78, 42.12], [-6.87, -0.49, 42.12], [-2.63, -0.18, 40.66], [-4.24, -0.49, 40.66], [-2.06, 1.45, 40.66], [-3.14, 2.69, 40.67], [-5.37, 0.81, 40.66], [-4.83, 2.36, 40.67], [-6.69, -1.48, 39.21], [-6.12, 0.17, 39.21], [-4.98, -1.15, 39.21], [-3.71, 1.1, 38.52], [-0.73, 3.68, 37.83], [-6.3, 1.08, 37.83], [-4.1, -1.45, 37.83], [-3.18, 2.71, 36.38], [-4.79, 2.39, 36.38], [-4.28, -0.47, 36.38], [-5.36, 0.76, 36.38], [-0.92, 4.65, 36.38], [-7.05, 0.44, 36.38], [-2.27, 2.4, 34.81], [-3.37, -0.81, 34.98], [-5.56, 1.73, 35.0], [-5.86, -0.72, 34.32], [-3.06, 1.88, 33.3], [-3.48, 0.17, 33.68], [-4.65, 1.41, 33.67], [-5.36, 0.78, 32.22], [-6.98, 0.45, 32.22], [-6.46, -2.32, 31.94], [-0.91, 4.7, 31.59], [-4.83, -2.1, 32.21], [-4.25, -0.52, 32.25], [-6.08, -4.31, 43.42], [-5.56, -2.79, 43.42], [-6.17, 4.65, 43.42], [-1.49, 3.03, 42.61], [-0.19, 0.79, 42.12], [-2.42, 7.83, 42.12], [-1.87, 0.47, 42.12], [-5.96, 3.66, 40.66], [-7.57, 3.35, 40.66], [-5.39, 5.29, 40.66], [-4.8, -2.12, 40.67], [-0.37, 1.77, 40.66], [-6.5, -2.44, 40.67], [-1.69, -0.52, 39.21], [-1.13, 1.13, 39.21], [-1.65, 8.47, 39.21], [-5.38, -3.7, 38.52], [-2.39, -1.13, 37.83], [-1.3, 2.04, 37.83], [-7.43, 2.4, 37.83], [-4.85, -2.1, 36.38], [-6.46, -2.42, 36.38], [-7.61, 3.37, 36.38], [-0.36, 1.72, 36.38], [-2.59, -0.15, 36.38], [-2.06, 1.4, 36.38], [-3.83, -2.51, 34.88], [-6.71, 3.01, 35.02], [-0.56, 2.76, 34.8], [-0.86, 0.09, 34.43], [-4.46, -3.27, 33.45], [-6.92, 3.93, 33.7], [-6.28, -3.4, 33.32], [-0.33, 1.78, 31.52], [-1.99, 1.39, 31.9], [-1.48, -1.4, 31.55], [-2.59, -0.12, 32.27], [-1.63, 7.58, 32.3], [-6.04, -5.25, 32.33], [-2.75, 5.31, 43.42], [-2.22, 6.82, 43.42], [-1.18, 5.61, 43.42], [-3.16, -1.78, 42.61], [-3.52, 4.64, 42.12], [-4.08, 3.02, 42.12], [-5.2, 4.31, 42.12], [-0.96, 4.63, 40.66], [-2.57, 4.32, 40.66], [-7.06, 0.49, 40.66], [-1.47, 7.5, 40.67], [-3.7, 5.62, 40.66], [-3.17, 7.17, 40.67], [-5.02, 3.33, 39.21], [-4.46, 4.97, 39.21], [-3.32, 3.66, 39.21], [-2.04, 5.91, 38.52], [-5.73, 2.72, 37.83], [-4.63, 5.89, 37.83], [-2.44, 3.36, 37.83], [-1.52, 7.51, 36.38], [-3.13, 7.2, 36.38], [-2.61, 4.33, 36.38], [-3.69, 5.57, 36.38], [-5.92, 3.69, 36.38], [-5.39, 5.24, 36.38], [-7.25, 1.36, 34.97], [-1.75, 4.07, 34.77], [-3.82, 6.62, 34.88], [-4.35, 3.92, 34.42], [-1.27, 6.52, 33.58], [-2.1, 4.96, 33.17], [-2.96, 6.54, 33.32], [-3.63, 5.51, 32.14], [-5.29, 5.21, 31.76], [-4.71, 2.46, 32.39], [-5.88, 3.73, 32.4], [-3.22, 2.67, 31.48], [-2.58, 4.3, 31.51]], "largest_force_eV_per_A": 0.053}, "notes_on_the_results": {"warnings": ["Alone, the slab of ZrB₁₂ has rearranged, moving an atom of B by 2.0 Å. Its bare levels are that slab's, and the work is measured against it."]}, "run_times": ["structure search with the learned potential PET-MAD and D3 (264 atoms): 616 s on 16 vCPUs (AMD EPYC).", "r²SCAN+rVV10 potentials and edges of a bulk crystal in our DFT code (7 atoms): 5 s on 16 vCPUs (AMD EPYC).", "HSE06 band edges of a bulk crystal in our DFT code (7 atoms): 17 s on 16 vCPUs (AMD EPYC).", "r²SCAN+rVV10 relaxation of a slab in our DFT code, 6 runs (117 to 264 atoms): 32 to 1,780 s each on 16 vCPUs (AMD EPYC, Intel Xeon).", "r²SCAN+rVV10 single point of a slab in our DFT code, 5 runs (117 to 264 atoms): 57 to 603 s each on 16 vCPUs (AMD EPYC, Intel Xeon)."]}